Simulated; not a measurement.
{"formula": "NH4Te2·NH3", "space_group": "P1", "property": "Bader charges", "method": {"name": "r²SCAN+rVV10, with Bader's analysis of the density", "program": "our DFT code", "known_error": "In our tests on over 100 crystals, our DFT code's and VASP's mean charges of an element differed by 0.01 e in the median, and by about 0.3 e at most, in perchlorates, where our DFT code's match a calculation with all the electrons."}, "notes": ["Sites are numbered by element in the order of the structure's list, and are given only where an element's atoms differ by 0.05 e or more.", "A Bader charge is not an oxidation state: in a salt it's usually smaller, and in an alloy it also counts how the atoms share the space.", "Our own script averages the atoms' charges, and gives any maximum of the density on a bond between two like atoms of a non-metal or metalloid to those atoms.", "Electrons between the atoms, as in an electride, count as an atom's unless the density has a maximum there.", "The values leave out spin–orbit coupling."], "structure": {"cell": {"a": 4.892, "b": 5.17, "c": 6.106, "alpha": 98.58, "beta": 94.15, "gamma": 102.18}, "sites": [["N", "1a", 0, 0, 0], ["N", "1a", 0.3282, 0.4594, 0.9228], ["H", "1a", 0.1268, 0.1901, 0.9647], ["H", "1a", 0.1197, 0.9304, 0.1133], ["H", "1a", 0.2373, 0.5389, 0.801], ["H", "1a", 0.383, 0.5994, 0.0642], ["H", "1a", 0.5085, 0.4194, 0.8677], ["H", "1a", 0.8256, 0.0321, 0.073], ["H", "1a", 0.9403, 0.8615, 0.856], ["Te", "1a", 0.5392, -0.002, 0.4698], ["Te", "1a", 0.8171, 0.5256, 0.4449]], "relaxed_in": "r²SCAN+rVV10", "starting_structure": "a guess, made by putting other elements into another crystal's structure, and relaxing or resizing it with learned potentials"}, "values": {"mean_charges_e": {"N": -1.18, "H": 0.44, "Te": -0.34}, "charges_of_unlike_sites_e": {"H1": 0.55, "H2": 0.44, "H3": 0.39, "H4": 0.39, "H5": 0.39, "H6": 0.45, "H7": 0.45}, "mean_basin_volumes_Å3": {"N": 17.4, "H": 3.6, "Te": 44.2}}, "ground_state": {"method": "r²SCAN+rVV10", "program": "our DFT code", "energy_above_hull_meV_per_atom": 10, "magnetic_order": "none"}, "run_times": {"this_property": ["Our DFT code, r²SCAN+rVV10 single point with Bader charges (11 atoms, 648 k-points): 26 s on 16 vCPUs (Intel Xeon)."]}}